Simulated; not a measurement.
{"material": "Fd-3m LaMg₂(110) on I-43d Bi₄Si₃O₁₂(110)", "family": "metals on semiconductors and insulators", "design": {"substrate": "Bi4Si3O12", "film": "LaMg2", "fit": 1}, "method": "One abrupt interface between two stoichiometric slabs in vacuum, at 0 K, with the film strained to the substrate. Indices are on the axes of each space group's standard setting. Each crystal was relaxed beforehand in r²SCAN+rVV10 in VASP. The learned potential PET-MAD ranked its faces and endings, and with D3 chose the arrangement, and but for magnetic metals and some other magnets set the film's thinning and inner displacements and each slab's far face, which DFT holds as they are. r²SCAN+rVV10 in our DFT code (PAW, 480 eV, dipole correction) relaxed up to 6 Å on each side of the interface, and the same atoms of each slab alone, for up to three pairs of endings. The values are those of the pair with the highest work of separation less the cost of its two cuts, which is the potential's less what the bare slabs gain in DFT. Band edges are those of the unstrained bulk crystals in HSE06, plus any spin–orbit shift, lined up by the atoms' potentials in each slab's middle, and followed to the interface along any field there. The spin–orbit shifts of Bi₄Si₃O₁₂ are HSE06's own, on that build. They're how far the whole zone's edges move, against the mean potential, when the coupling is turned on.", "check_against_measurements": {"summary": "The barriers were compared with published measurements on 249 pairs, whatever face was measured and with a pair's two barriers related by its measured gap, and were 0.45 eV off for electrons and 0.53 for holes (root mean square), with the largest misses on wide gaps. Their differences between two substrates under one metal beat predicting none, though for electrons only narrowly without the gaps of over 5 eV, but those between two metals on one substrate didn't: they were 0.44 eV off against 0.38, though 70% of those measured at 0.2 eV or more had the right sign. The works were compared with those of 62 pairs, mostly from liquid drops on ceramics or glass and then raised by 28% (the median by which the solid metals' calculated surface energies exceed their liquids' measured surface tensions), and were 0.76 J/m² too high on average, most of all on nitrides, SiC and diamond, and their differences were worse than predicting none (1.04 against 0.54 J/m²). The dipole is unchecked. Where two metals' barriers were calculated to differ by 0.65 eV or more, the measured difference was typically a third of that, so a ranking of metals is the calculation's, and may not hold in real contacts. The 25 electron barriers that were calculated at 0.6 eV or less, with 1.5 eV or more for holes, were 0.5 eV too low on average. About a fifth of the library was added after this comparison: most of its magnets, ordered alloys and semimetals, every crystal of over 24 atoms, and those with Pr, Nd or a noble gas. Eleven electron barriers with those metals, seven of them Cr's, were then 0.77 eV off, or 0.43 without Cr on BN, which was 2.2 eV too low. Three more were stopped unfinished.", "properties": {"electron barrier": {"bar": "missed, with an error in a change of substrate of 0.63 eV, against a bar of 0.40 and 1.31 for predicting no change", "least_change_taken_as_resolved": "0.65 eV"}, "hole barrier": {"bar": "missed, with an error in a change of substrate of 0.80 eV, against a bar of 0.40 and 1.71 for predicting no change", "least_change_taken_as_resolved": "0.8 eV"}}, "failed": {"a barrier's change between two metals on one substrate": "an error of 0.44 eV, against a bar of 0.40 and 0.38 for predicting no change", "work of separation": "an error in a change of 1.04 J/m², against a bar of 0.45 and 0.54 for predicting no change"}}, "known_limit": "Against measurements of liquid metals on crystals with a gap, this method's works of separation did worse than predicting no change. They are those of ideal, clean faces, and can be many times the measured ones, above all on diamond, SiC and nitrides.", "warnings": ["Only those faces of Bi₄Si₃O₁₂ that have small cells were tried, so it may have one of lower energy.", "Nothing tests how far the two crystals would react in time, or whether this interface could be grown. Other faces, endings or oxygen contents can give very different values."], "caution": "Some of these results are doubtful; see the notes after them.", "substrate": {"formula": "Bi4Si3O12", "space_group": "I-43d", "lattice_lengths_A": [10.239, 10.239, 10.239], "face": "(110)", "cells_in_the_ending": 1, "outer_planes_before_relaxing": "O, Bi at 0.6 Å, O at 1.1 Å, BiSiO₂ at 1.7 Å (the cut goes through a plane of Bi₂, and leaves it partly filled, with Bi)", "on_the_relaxed_bare_face": "each element's outermost atom lies at a depth of 0.0 Å for O, 0.7 Å for Bi and 1.3 Å for Si", "hse06_gap_eV": 4.69, "r2scan_rvv10_gap_without_spin_orbit_coupling_eV": 4.54, "spin_orbit_coupling_included": true, "bare_ionisation_energy_eV": 7.23, "bare_electron_affinity_eV": 2.54}, "film": {"formula": "LaMg2", "space_group": "Fd-3m", "lattice_lengths_A": [8.759, 8.759, 8.759], "face": "(110)", "cells_in_the_ending": 1, "outer_planes_before_relaxing": "La₂Mg₂, Mg₂ at 1.5 Å", "on_the_relaxed_bare_face": "each element's outermost atom lies at a depth of 0.0 Å for Mg and 0.1 Å for La", "note": "The lattice lengths are the unstrained crystal's, and the bare levels the strained film's.", "bare_work_function_eV": 3.25}, "fit": "3 cells of LaMg₂(110) on 2 of Bi₄Si₃O₁₂(110), with [1-1-2] along [001], in 148.3 Å² and 262 atoms; the film is strained by −4.5% and −4.5% in the plane and +3.8% along its normal", "values": {"electron_barrier_eV": null, "hole_barrier_eV": null, "work_of_separation_J_per_m2": null, "shortest_distance_across_A": null, "interface_dipole_eV": null}, "standard_errors": {}, "definitions": {"electron_barrier_eV": "The substrate's conduction edge less the Fermi level.", "hole_barrier_eV": "The Fermi level less the substrate's valence edge.", "work_of_separation_J_per_m2": "The energy to part the interface into two relaxed slabs, with the film still strained.", "shortest_distance_across_A": "The shortest distance between an atom of the substrate and one of the film.", "interface_dipole_eV": "How far joining raises the film's levels against the substrate's, from where a common vacuum level puts them."}, "search": ["Bi₄Si₃O₁₂ ends, before relaxing and in one cell of its face, in O, Bi at 0.6 Å, O at 1.1 Å, BiSiO₂ at 1.7 Å (the cut goes through a plane of Bi₂, and leaves it partly filled, with Bi)", "LaMg₂ ends, before relaxing and in one cell of its face, in La₂Mg₂, Mg₂ at 1.5 Å"], "other_endings": [], "bonding": null, "structure": {"cell_A": [[5.911, 8.36, 0.0], [-11.823, 8.36, 0.0], [0.0, 0.0, 44.8]], "symbols": "O Bi O Si O O Bi O O Si O O Bi O O Si O O Bi Bi O O Si O O Bi O O Si O O Bi O O Si O O Bi Bi O O Si O O Bi O O Si O O Bi O O Si O O Bi Bi O O Si O O Bi O O Si O O Bi O O Si O O Bi Bi O O Si O O Bi O O Si O O Bi O O Si O Bi O O Bi O Si O O Bi O O Si O O Bi O O Si O O Bi Bi O O Si O O Bi O O Si O O Bi O O Si O O Bi Bi O O Si O O Bi O O Si O O Bi O O Si O O Bi Bi O O Si O O Bi O O Si O O Bi O O Si O O Bi Bi O O Si O O Bi O O Si O O Bi O O Si O Bi O Mg Mg La La Mg Mg Mg Mg La La Mg Mg Mg Mg La La Mg Mg Mg Mg La La Mg Mg Mg Mg La La Mg Mg Mg Mg La La Mg Mg Mg Mg La La Mg Mg Mg Mg La La Mg Mg Mg Mg La La Mg Mg Mg Mg La La Mg Mg Mg Mg La La Mg Mg Mg Mg La La Mg Mg", "substrate_atoms": 190, "positions_from_the_learned_potential_A": [[-1.24, 4.66, 6.84], [-6.41, 13.18, 7.56], [-7.72, 11.58, 7.8], [-0.74, 3.81, 8.12], [-0.19, 2.3, 7.98], [-5.17, 12.06, 8.88], [0.67, 7.05, 8.46], [-7.64, 9.06, 8.71], [4.49, 8.1, 8.96], [-8.01, 10.59, 9.06], [0.28, 4.7, 9.06], [-9.59, 10.73, 9.49], [0.36, 1.0, 9.5], [-6.96, 13.91, 9.64], [2.39, 6.4, 9.48], [3.93, 6.91, 9.86], [-0.51, 7.37, 10.18], [-7.22, 11.0, 10.44], [-5.74, 12.49, 11.03], [1.61, 4.24, 10.74], [0.07, 2.56, 11.24], [3.82, 7.35, 11.42], [-0.73, 6.8, 11.7], [-5.27, 14.86, 11.9], [0.09, 5.42, 11.93], [-6.94, 9.03, 11.96], [-5.26, 10.43, 12.23], [-7.31, 12.96, 12.49], [-0.73, 2.07, 12.62], [-0.2, 7.9, 12.77], [-0.2, 0.61, 13.04], [-6.91, 15.31, 13.25], [2.12, 4.02, 13.29], [-7.96, 10.41, 13.32], [-8.13, 12.02, 13.52], [2.76, 8.21, 13.83], [-0.57, 3.07, 13.91], [0.48, 4.92, 14.42], [-9.87, 9.1, 14.42], [-2.05, 7.25, 14.94], [-7.59, 12.39, 15.01], [2.22, 7.84, 15.33], [2.38, 6.23, 15.53], [0.64, 8.2, 15.56], [-5.43, 11.13, 15.6], [-1.68, 4.79, 15.81], [1.28, 3.72, 16.07], [-2.22, 6.27, 16.23], [-5.79, 8.72, 16.39], [-6.75, 14.65, 16.66], [3.43, 4.86, 16.87], [-10.22, 9.61, 16.91], [-3.79, 10.59, 16.94], [0.74, 2.61, 17.14], [-6.48, 11.61, 17.45], [-1.35, 6.75, 17.53], [-8.83, 8.36, 18.04], [-4.39, 8.36, 18.04], [3.08, 6.75, 18.56], [0.91, 3.25, 18.63], [-6.65, 10.97, 18.95], [-8.22, 10.59, 19.15], [-5.79, 9.61, 19.18], [-1.0, 4.86, 19.22], [0.64, 6.29, 19.43], [-10.38, 8.81, 19.57], [2.22, 6.23, 19.84], [-6.12, 12.04, 20.06], [2.8, 4.76, 20.24], [-9.92, 11.06, 20.44], [5.03, 7.97, 20.6], [-2.35, 6.22, 20.37], [-2.28, 7.81, 20.75], [-0.16, 4.74, 21.29], [2.35, 7.14, 21.22], [-5.56, 9.08, 21.64], [-6.93, 13.4, 21.55], [-7.8, 11.75, 22.62], [-1.61, 7.97, 22.24], [-0.76, 3.61, 22.31], [-0.61, 2.25, 21.44], [-5.12, 12.53, 22.71], [0.72, 6.88, 22.76], [-7.4, 9.53, 23.97], [4.19, 8.45, 23.52], [-7.51, 11.18, 24.09], [0.18, 3.61, 23.63], [-8.77, 11.4, 25.15], [-10.5, 8.63, 25.71], [-6.94, 14.24, 23.93], [2.34, 6.55, 24.36], [3.9, 7.11, 24.33], [-6.27, 11.41, 25.17], [-4.8, 14.04, 24.46], [4.11, 7.44, 25.96], [-4.19, 13.02, 6.84], [-3.45, 4.82, 7.56], [1.14, 11.58, 7.8], [-3.69, 12.17, 8.12], [-3.14, 10.66, 7.98], [-2.22, 3.7, 8.88], [-8.19, 7.05, 8.46], [1.23, 9.06, 8.71], [-4.37, 8.1, 8.96], [0.85, 10.59, 9.06], [-2.67, 13.06, 9.06], [-0.72, 10.73, 9.49], [-2.6, 9.36, 9.5], [-4.01, 5.55, 9.64], [-6.48, 6.4, 9.48], [-4.94, 6.91, 9.86], [-9.37, 7.37, 10.18], [1.65, 11.0, 10.44], [-2.78, 4.13, 11.03], [-1.34, 12.6, 10.74], [-2.89, 10.92, 11.24], [-5.05, 7.35, 11.42], [-9.6, 6.8, 11.7], [-2.31, 6.5, 11.9], [-2.86, 13.78, 11.93], [1.93, 9.03, 11.96], [-2.31, 2.07, 12.23], [-4.35, 4.6, 12.49], [-3.69, 10.43, 12.62], [-9.06, 7.9, 12.77], [-3.15, 8.97, 13.04], [-3.95, 6.95, 13.25], [-0.84, 12.38, 13.29], [0.91, 10.41, 13.32], [-5.17, 3.66, 13.52], [-6.11, 8.21, 13.83], [-3.53, 11.43, 13.91], [-2.48, 13.28, 14.42], [-1.0, 9.1, 14.42], [-5.0, 15.61, 14.94], [-4.63, 4.03, 15.01], [-6.65, 7.84, 15.33], [-6.48, 6.23, 15.53], [-8.22, 8.2, 15.56], [-2.48, 2.77, 15.6], [-4.63, 13.15, 15.81], [-1.68, 12.08, 16.07], [-5.17, 14.63, 16.23], [3.08, 8.72, 16.39], [-3.79, 6.29, 16.66], [-5.43, 4.86, 16.87], [-1.35, 9.61, 16.91], [-0.84, 2.23, 16.94], [-2.22, 10.97, 17.14], [-3.53, 3.25, 17.45], [-4.31, 15.11, 17.53], [0.04, 8.36, 18.04], [4.47, 8.36, 18.04], [-5.79, 6.75, 18.56], [-2.05, 11.61, 18.63], [2.22, 10.97, 18.95], [0.64, 10.59, 19.15], [3.08, 9.61, 19.18], [-3.95, 13.22, 19.22], [-8.22, 6.29, 19.43], [-1.42, 8.71, 19.71], [-6.66, 6.29, 19.87], [-3.22, 3.67, 20.09], [-6.08, 4.82, 20.35], [-1.03, 11.15, 20.44], [-3.84, 8.27, 20.71], [-4.88, 14.64, 20.61], [-11.07, 7.88, 20.73], [-3.11, 12.22, 20.97], [-6.55, 7.28, 21.15], [3.6, 9.24, 21.6], [-3.85, 4.9, 21.69], [0.65, 11.66, 22.86], [-10.5, 8.51, 22.1], [-3.63, 11.92, 22.48], [-3.64, 10.3, 22.69], [-2.31, 3.88, 22.75], [-8.87, 7.76, 23.23], [1.25, 8.98, 23.1], [-4.99, 7.8, 23.46], [0.69, 10.3, 23.78], [-2.61, 12.63, 23.53], [-0.88, 10.14, 24.3], [-2.72, 8.79, 23.99], [-4.76, 5.87, 25.23], [-7.14, 6.78, 25.08], [-5.56, 7.26, 24.88], [1.28, 10.79, 25.25], [-1.01, 6.39, 25.56], [-5.32, 8.38, 26.04], [-5.7, 7.19, 37.96], [-2.87, 11.32, 37.96], [-2.89, 8.19, 36.4], [-5.68, 10.33, 36.4], [-9.21, 10.65, 36.39], [-8.22, 7.87, 36.39], [-2.82, 11.35, 34.82], [-5.74, 7.17, 34.82], [-7.8, 9.59, 33.23], [-8.64, 6.16, 33.23], [-4.28, 9.26, 33.23], [-5.26, 12.05, 33.23], [-5.76, 7.19, 31.7], [-2.79, 11.36, 31.64], [-2.85, 8.2, 30.11], [-5.64, 10.49, 30.04], [-9.23, 10.66, 30.07], [-8.21, 7.9, 30.05], [-2.64, 11.47, 28.28], [-5.69, 7.25, 28.74], [-7.41, 9.58, 26.41], [-8.68, 6.23, 27.09], [-4.0, 9.25, 27.17], [-5.28, 12.1, 26.72], [-7.67, 12.76, 37.96], [-10.76, 8.54, 37.96], [-4.86, 13.77, 36.4], [4.17, 7.54, 36.4], [0.64, 7.87, 36.39], [1.63, 5.08, 36.39], [-10.7, 8.56, 34.82], [-7.71, 12.75, 34.82], [2.05, 6.8, 33.23], [1.21, 3.37, 33.23], [-6.25, 14.83, 33.23], [4.59, 9.26, 33.23], [-7.75, 12.72, 31.66], [-10.68, 8.58, 31.66], [-4.87, 13.66, 29.93], [4.13, 7.48, 30.24], [0.57, 7.82, 30.08], [1.55, 5.06, 29.99], [-10.77, 8.58, 28.65], [-7.82, 12.7, 28.52], [2.0, 6.82, 26.86], [0.92, 3.48, 25.63], [-6.34, 14.85, 27.11], [4.52, 9.21, 26.87], [2.18, 9.98, 37.96], [-0.9, 5.75, 37.96], [-0.92, 2.62, 36.4], [-3.71, 4.76, 36.4], [-1.33, 13.44, 36.39], [-0.34, 10.65, 36.39], [-0.85, 5.77, 34.82], [2.14, 9.96, 34.82], [0.08, 12.37, 33.23], [-0.76, 8.94, 33.23], [-2.31, 3.69, 33.23], [-3.29, 6.48, 33.23], [2.12, 9.94, 31.68], [-0.86, 5.74, 31.62], [-1.0, 2.7, 29.83], [-3.77, 4.64, 30.04], [-1.34, 13.46, 30.11], [-0.35, 10.63, 30.08], [-1.0, 5.78, 28.41], [2.19, 9.75, 28.72], [-0.71, 12.71, 24.66], [-0.43, 9.49, 26.71], [-3.21, 3.19, 26.42], [-3.63, 6.18, 26.86]], "relaxed_positions_A": [[-1.24, 4.66, 6.84], [-6.41, 13.18, 7.56], [-7.72, 11.58, 7.8], [-0.74, 3.81, 8.12], [-0.19, 2.3, 7.98], [-5.17, 12.06, 8.88], [0.67, 7.05, 8.46], [-7.64, 9.06, 8.71], [4.49, 8.1, 8.96], [-8.01, 10.59, 9.06], [0.28, 4.7, 9.06], [-9.59, 10.73, 9.49], [0.36, 1.0, 9.5], [-6.96, 13.91, 9.64], [2.39, 6.4, 9.48], [3.93, 6.91, 9.86], [-0.51, 7.37, 10.18], [-7.22, 11.0, 10.44], [-5.74, 12.49, 11.03], [1.61, 4.24, 10.74], [0.07, 2.56, 11.24], [3.82, 7.35, 11.42], [-0.73, 6.8, 11.7], [-5.27, 14.86, 11.9], [0.09, 5.42, 11.93], [-6.94, 9.03, 11.96], [-5.26, 10.43, 12.23], [-7.31, 12.96, 12.49], [-0.73, 2.07, 12.62], [-0.2, 7.9, 12.77], [-0.2, 0.61, 13.04], [-6.91, 15.31, 13.25], [2.12, 4.02, 13.29], [-7.96, 10.41, 13.32], [-8.13, 12.02, 13.52], [2.76, 8.21, 13.83], [-0.57, 3.07, 13.91], [0.48, 4.92, 14.42], [-9.87, 9.1, 14.42], [-2.05, 7.25, 14.94], [-7.59, 12.39, 15.01], [2.22, 7.84, 15.33], [2.38, 6.23, 15.53], [0.64, 8.2, 15.56], [-5.43, 11.13, 15.6], [-1.68, 4.79, 15.81], [1.28, 3.72, 16.07], [-2.22, 6.27, 16.23], [-5.79, 8.72, 16.39], [-6.75, 14.65, 16.66], [3.43, 4.86, 16.87], [-10.22, 9.61, 16.91], [-3.79, 10.59, 16.94], [0.74, 2.61, 17.14], [-6.48, 11.61, 17.45], [-1.35, 6.75, 17.53], [-8.83, 8.36, 18.04], [-4.39, 8.36, 18.04], [3.08, 6.75, 18.56], [0.91, 3.25, 18.63], [-6.65, 10.97, 18.95], [-8.22, 10.59, 19.15], [-5.79, 9.61, 19.18], [-1.0, 4.86, 19.22], [0.64, 6.29, 19.43], [-10.27, 8.82, 19.69], [2.21, 6.34, 19.9], [-6.14, 12.08, 20.04], [2.76, 4.9, 20.45], [-9.89, 11.0, 20.52], [5.01, 8.04, 20.48], [-2.51, 6.27, 19.93], [-2.3, 7.75, 20.57], [-0.88, 4.93, 21.4], [2.37, 7.4, 21.12], [-5.4, 8.99, 21.8], [-6.98, 13.58, 21.48], [-7.66, 12.03, 22.82], [-1.71, 7.7, 22.09], [-0.64, 3.62, 22.36], [-0.44, 2.34, 21.39], [-5.3, 12.4, 22.81], [0.23, 7.25, 22.78], [-6.5, 9.94, 23.82], [3.85, 8.91, 23.83], [-6.37, 11.61, 23.95], [0.58, 3.92, 23.36], [-7.43, 11.9, 25.28], [-9.85, 9.37, 25.82], [-7.52, 14.58, 23.65], [2.32, 6.93, 24.99], [3.83, 7.46, 24.54], [-5.08, 11.45, 25.13], [-4.34, 14.91, 24.84], [4.46, 7.69, 26.08], [-4.19, 13.02, 6.84], [-3.45, 4.82, 7.56], [1.14, 11.58, 7.8], [-3.69, 12.17, 8.12], [-3.14, 10.66, 7.98], [-2.22, 3.7, 8.88], [-8.19, 7.05, 8.46], [1.23, 9.06, 8.71], [-4.37, 8.1, 8.96], [0.85, 10.59, 9.06], [-2.67, 13.06, 9.06], [-0.72, 10.73, 9.49], [-2.6, 9.36, 9.5], [-4.01, 5.55, 9.64], [-6.48, 6.4, 9.48], [-4.94, 6.91, 9.86], [-9.37, 7.37, 10.18], [1.65, 11.0, 10.44], [-2.78, 4.13, 11.03], [-1.34, 12.6, 10.74], [-2.89, 10.92, 11.24], [-5.05, 7.35, 11.42], [-9.6, 6.8, 11.7], [-2.31, 6.5, 11.9], [-2.86, 13.78, 11.93], [1.93, 9.03, 11.96], [-2.31, 2.07, 12.23], [-4.35, 4.6, 12.49], [-3.69, 10.43, 12.62], [-9.06, 7.9, 12.77], [-3.15, 8.97, 13.04], [-3.95, 6.95, 13.25], [-0.84, 12.38, 13.29], [0.91, 10.41, 13.32], [-5.17, 3.66, 13.52], [-6.11, 8.21, 13.83], [-3.53, 11.43, 13.91], [-2.48, 13.28, 14.42], [-1.0, 9.1, 14.42], [-5.0, 15.61, 14.94], [-4.63, 4.03, 15.01], [-6.65, 7.84, 15.33], [-6.48, 6.23, 15.53], [-8.22, 8.2, 15.56], [-2.48, 2.77, 15.6], [-4.63, 13.15, 15.81], [-1.68, 12.08, 16.07], [-5.17, 14.63, 16.23], [3.08, 8.72, 16.39], [-3.79, 6.29, 16.66], [-5.43, 4.86, 16.87], [-1.35, 9.61, 16.91], [-0.84, 2.23, 16.94], [-2.22, 10.97, 17.14], [-3.53, 3.25, 17.45], [-4.31, 15.11, 17.53], [0.04, 8.36, 18.04], [4.47, 8.36, 18.04], [-5.79, 6.75, 18.56], [-2.05, 11.61, 18.63], [2.22, 10.97, 18.95], [0.64, 10.59, 19.15], [3.08, 9.61, 19.18], [-3.95, 13.22, 19.22], [-8.22, 6.29, 19.43], [-1.38, 8.74, 19.65], [-6.65, 6.2, 19.82], [-3.16, 3.58, 20.15], [-6.07, 4.73, 20.16], [-0.98, 11.14, 20.45], [-3.83, 8.27, 20.55], [-4.98, 14.65, 20.4], [-11.1, 7.87, 20.75], [-3.09, 12.67, 21.18], [-6.5, 7.03, 21.21], [3.57, 9.27, 21.47], [-3.49, 4.87, 21.82], [0.71, 11.99, 22.53], [-10.76, 8.23, 22.25], [-3.73, 11.95, 22.51], [-3.69, 10.35, 22.34], [-2.13, 3.49, 23.1], [-8.81, 9.05, 22.95], [0.84, 9.34, 22.54], [-5.04, 7.21, 23.48], [0.62, 10.65, 23.47], [-2.77, 12.47, 23.7], [-0.82, 10.63, 24.22], [-2.62, 9.32, 24.53], [-4.46, 5.65, 25.61], [-6.69, 7.12, 25.47], [-5.06, 7.05, 25.11], [1.58, 10.73, 24.78], [-0.83, 7.22, 25.81], [-4.48, 8.36, 25.92], [-5.37, 7.63, 38.32], [-2.54, 11.76, 38.32], [-2.56, 8.63, 36.76], [-5.35, 10.77, 36.76], [-8.88, 11.09, 36.76], [-7.89, 8.31, 36.76], [-2.49, 11.79, 35.18], [-5.41, 7.61, 35.19], [-7.47, 10.03, 33.6], [-8.32, 6.6, 33.6], [-3.95, 9.7, 33.6], [-4.93, 12.49, 33.6], [-5.45, 7.58, 32.08], [-2.5, 11.83, 31.97], [-2.53, 8.75, 30.63], [-5.37, 10.64, 30.46], [-8.88, 11.08, 30.5], [-7.87, 8.26, 30.38], [-2.68, 11.69, 28.65], [-5.24, 7.51, 29.07], [-6.42, 9.93, 26.24], [-8.05, 6.55, 27.22], [-3.13, 8.79, 27.38], [-3.36, 12.13, 25.6], [-7.34, 13.2, 38.32], [-10.43, 8.98, 38.32], [-4.53, 14.21, 36.76], [4.5, 7.98, 36.76], [0.97, 8.31, 36.76], [1.96, 5.52, 36.76], [-10.37, 9.0, 35.18], [-7.38, 13.19, 35.19], [2.38, 7.24, 33.6], [1.54, 3.81, 33.6], [-5.92, 15.27, 33.6], [4.92, 9.7, 33.6], [-7.41, 13.19, 31.98], [-10.36, 8.99, 31.97], [-4.64, 14.16, 30.29], [4.61, 7.95, 30.3], [1.0, 8.38, 30.35], [1.91, 5.6, 30.34], [-10.24, 8.98, 28.81], [-7.54, 13.02, 28.81], [2.26, 7.48, 27.23], [2.56, 4.5, 24.34], [-6.02, 14.89, 27.08], [5.09, 9.48, 26.98], [2.51, 10.42, 38.32], [-0.57, 6.19, 38.32], [-0.59, 3.06, 36.76], [-3.38, 5.2, 36.76], [-1.0, 13.88, 36.76], [-0.01, 11.09, 36.76], [-0.52, 6.21, 35.18], [2.47, 10.4, 35.19], [0.41, 12.81, 33.6], [-0.43, 9.38, 33.6], [-1.98, 4.13, 33.6], [-2.96, 6.92, 33.6], [2.5, 10.39, 31.93], [-0.5, 6.26, 31.99], [-0.49, 3.17, 30.36], [-3.43, 5.14, 30.57], [-1.05, 13.82, 30.4], [0.0, 11.1, 30.2], [-0.83, 6.4, 28.76], [2.72, 10.67, 28.58], [-1.39, 14.34, 23.19], [-0.12, 10.73, 26.48], [-2.44, 2.32, 24.65], [-3.25, 5.28, 27.05]], "largest_force_eV_per_A": 0.093}, "notes_on_the_results": {"warnings": ["Bi₄Si₃O₁₂'s bare levels, and so the dipole, are those of its partly filled plane, and may be far from a real surface's. So may the line-up, where the crystals hardly bond.", "The joined cell has rearranged, moving an atom of Bi in Bi₄Si₃O₁₂ by 3.7 Å and an atom of La in LaMg₂ by 4.7 Å, and another search could end elsewhere.", "The crystals have begun to react or mix, and the values include that. These atoms have lost at least half of their shortest bonds to their own crystal, and are bonded to the other: 3 Bi of Bi₄Si₃O₁₂ (from O to Mg), 2 Mg of LaMg₂ (from Mg to O) and 2 La of LaMg₂ (from Mg to O).", "Alone, the slab of Bi₄Si₃O₁₂ has rearranged, moving an atom of O by 1.2 Å. Its bare levels are that slab's, and the work is measured against it.", "Relaxation hadn't settled in the joined cell (0.09 eV/Å).", "The comparison with measurements had no search of the whole zone, and took every spin–orbit shift from r²SCAN, so it doesn't test how the edges of Bi₄Si₃O₁₂ are found here."], "why_null": "Values of electron_barrier_eV, hole_barrier_eV, work_of_separation_J_per_m2, shortest_distance_across_A, interface_dipole_eV and bonding that aren't known to be sound are left out."}, "run_times": ["structure search with the learned potential PET-MAD and D3 (262 atoms): 1,402 s on 16 vCPUs (AMD EPYC).", "r²SCAN+rVV10 potentials and edges of a bulk crystal in our DFT code (38 atoms): 25 s on 16 vCPUs (AMD EPYC).", "HSE06 band edges of a bulk crystal in our DFT code (38 atoms): 42 s on 60 vCPUs (AMD EPYC).", "r²SCAN+rVV10 relaxation of a slab in our DFT code, 5 runs (72 to 262 atoms): 82 to 4,050 s each on 16 vCPUs (AMD EPYC, Intel Xeon).", "r²SCAN+rVV10 single point of a slab in our DFT code (262 atoms): 258 s on 60 vCPUs (Intel Xeon).", "r²SCAN+rVV10 single point of a slab in our DFT code, 2 runs (72 to 190 atoms): 192 to 222 s each on 16 vCPUs (AMD EPYC, Intel Xeon).", "HSE06 band edges of Bi₄Si₃O₁₂, at listed points and over the zone, in our DFT code (38 atoms): 83 s on 16 vCPUs (Intel Xeon).", "HSE06 band edges of Bi₄Si₃O₁₂ over the zone, without and with spin–orbit coupling, each started from r²SCAN, in our DFT code (38 atoms): 3,776 s on 16 vCPUs (Intel Xeon)."]}